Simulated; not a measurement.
{"formula": "Mg6PdO8", "space_group": "Fm-3m", "property": "lattice thermal conductivity", "of": {"temperature_K": 300}, "method": {"name": "the phonons' Boltzmann equation with three-phonon, four-phonon and isotope scattering, and wave-like tunnelling between branches, on forces from r²SCAN", "program": "The DFT code, phono3py 4.13 and FourPhonon 1.3, with our own scripts for the force constants", "known_error": "In our test of r²SCAN near 300 K on 44 crystals that are bonded in three dimensions, it lay typically 13% above single crystals' measured values and 50% above polycrystals', and one in ten was off by a factor of 2."}, "notes": ["The crystal is taken as perfectly ordered, and any mixing of its elements on one kind of site, as in a solid solution, would usually lower the conductivity, and greatly if their masses differ widely.", "The conductivity is a mean over directions, for the perfect lattice as it is at 0 K, whether or not that survives to this temperature.", "The force constants were fitted to the forces in 42 randomly displaced supercells, with Born charges found by perturbation theory with r²SCAN.", "The strongest bonds set the cubic forces' share, which says little of a loosely held atom.", "The carriers' medians are weighted by the heat that each mode carries, and that of the free path needn't be the product of the other two. These medians follow whichever modes still carry the heat, so more scattering can raise them.", "Branches are counted from the lowest at each wavevector.", "The phonons' mesh has 729 wavevectors, and a listed mode's share of the heat is that of all its equivalent wavevectors together. The modes nearest Γ also stand for the longer waves that the mesh misses, so their shares, and those of the lowest frequencies, depend on the mesh.", "Tunnelling between branches is in the conductivity, and is left out of the shares of the heat and of the medians.", "The grains' walls are taken to scatter every phonon.", "An element's sites are numbered in the order in which the structure lists them.", "Wavevectors q are in the reciprocal axes of the conventional cell.", "The remaining notes are on the crystal's structure and ground state.", "In our tests on compounds of Rh, Ir, Pd, Pt or Au with oxygen or a halogen, the gap in r²SCAN was typically 30 to 50% narrower than HSE06's, which may itself be too wide."], "structure": {"cell": {"a": 8.429}, "sites": [["Mg", "24d", 0, 0.25, 0.25], ["Pd", "4a", 0, 0, 0], ["O", "8c", 0.25, 0.25, 0.25], ["O", "24e", 0.2377, 0, 0]], "relaxed_in": "r²SCAN", "starting_structure": "a guess, made by putting other elements into another crystal's structure, and relaxing or resizing it with learned potentials"}, "values": {"conductivity_W_per_m_K": 17, "isotopically_pure_conductivity_W_per_m_K": 18, "conductivity_in_100_nm_grains_W_per_m_K": 10, "frequency_below_which_heat_is_carried_in_100_nm_grains_cm-1": {"50%": 146, "90%": 394}, "percent_of_heat_by_the_lowest_three_branches_in_100_nm_grains": 66, "lattice_thermal_diffusivity_mm2_per_s": 5.7, "isochoric_heat_capacity_MJ_per_m3_K": 3.05, "heat_carriers": {"median_free_path_nm": 57, "median_speed_km_per_s": 4.8, "median_lifetime_ps": 11, "percent_of_heat_capacity_that_carries_half_the_heat": 0.79}, "frequency_below_which_heat_is_carried_cm-1": {"50%": 100, "90%": 337}, "percent_of_heat_by_frequency_cm-1": {"0 to 50": 16, "50 to 100": 33, "100 to 150": 23, "150 to 200": 10, "200 to 250": 3, "250 to 300": 4, "300 to 350": 3, "350 to 400": 3, "400 to 450": 1, "over 450": 4}, "percent_of_heat_by_branch": {"1": 19, "2": 37, "3": 25, "4": 1, "5": 1, "6": 1, "7 to 45": 17}, "modes_that_carry_the_most_heat": [{"branch": 3, "at": "q = (1/9, 1/9, 1/9)", "equivalent_wavevectors": 8, "frequency_cm-1": 64, "speed_km_per_s": 8.2, "lifetime_ps": 48, "percent_of_heat": 10.7}, {"branch": 1, "at": "q = (2/9, 0, 0)", "equivalent_wavevectors": 6, "frequency_cm-1": 45, "speed_km_per_s": 5.0, "lifetime_ps": 110, "percent_of_heat": 6.5}, {"branch": 2, "at": "q = (2/9, 0, 0)", "equivalent_wavevectors": 6, "frequency_cm-1": 45, "speed_km_per_s": 5.0, "lifetime_ps": 110, "percent_of_heat": 6.5}, {"branch": 2, "at": "q = (2/9, 2/9, 0)", "equivalent_wavevectors": 12, "frequency_cm-1": 64, "speed_km_per_s": 5.1, "lifetime_ps": 60, "percent_of_heat": 6.0}, {"branch": 2, "at": "q = (4/9, 2/9, 0)", "equivalent_wavevectors": 24, "frequency_cm-1": 99, "speed_km_per_s": 4.8, "lifetime_ps": 30, "percent_of_heat": 4.2}, {"branch": 2, "at": "q = (1/3, 1/9, 1/9)", "equivalent_wavevectors": 24, "frequency_cm-1": 72, "speed_km_per_s": 4.7, "lifetime_ps": 18, "percent_of_heat": 2.6}, {"branch": 3, "at": "q = (1/3, 1/9, 1/9)", "equivalent_wavevectors": 24, "frequency_cm-1": 116, "speed_km_per_s": 7.1, "lifetime_ps": 7.4, "percent_of_heat": 2.5}, {"branch": 3, "at": "q = (2/9, 2/9, 0)", "equivalent_wavevectors": 12, "frequency_cm-1": 100, "speed_km_per_s": 7.4, "lifetime_ps": 11, "percent_of_heat": 2.2}], "heat_capacity_weighted_anharmonic_linewidth_percent_of_frequency": 0.91, "cubic_forces_at_classical_thermal_displacements_percent_of_harmonic": 14, "four_phonon_percent_of_heat_carrying_phonons_scattering": 4, "tunnelling_percent_of_conductivity": 4}, "ground_state": {"method": "r²SCAN", "program": "dft", "energy_above_hull_meV_per_atom": 0, "magnetic_order": "none"}, "notes_on_the_results": {"notes": ["The conductivity would be 4% higher without four-phonon scattering, and unchanged in the relaxation-time approximation.", "Our own correction for the longest sound waves, which phono3py's mesh samples poorly, gives 13% of the conductivity.", "Tunnelling isn't calculated again for the mean values without four-phonon scattering, with one isotope of each element and in grains, but is held at 0.67 W/(m K).", "By the fitted force constants, the lowest optical mode at Γ is 217 cm⁻¹, with 96% of its kinetic energy on Mg; and the lowest mode of the waves that double the cell, at L, is 128 cm⁻¹, moving the atoms mostly across the wavevector, with 44% of its kinetic energy on Pd, 29% on O (24% on O2) and 27% on Mg.", "A separate calculation of its harmonic spectrum, by frozen waves, found no imaginary mode at its own wavevectors."]}, "run_times": {"this_property": ["Drawing of randomly displaced supercells: 1 s on 4 vCPUs (Intel Xeon).", "r²SCAN single point, 28 runs: from 12 s (45 atoms, 4 k-points) to 28 s (75 atoms, 4 k-points) on 4 vCPUs (AMD EPYC), summing to 10 min.", "r²SCAN single point, 18 runs: from 7 s (60 atoms, 2×2×2 k-mesh) to 22 s (75 atoms, 12 k-points) on 16 vCPUs (AMD EPYC), summing to 3.9 min.", "r²SCAN DFPT permittivity and Born charges with their ground state (15 atoms, 5×5×5 k-mesh, further k-points of its own for the field's response): 12 s on 16 vCPUs (AMD EPYC).", "phono3py and FourPhonon, phonon Boltzmann transport with three-phonon scattering and randomly sampled four-phonon processes, after a fit of force constants to given forces (15 atoms, 729 three-phonon q-points): 2.6 min on 16 vCPUs (Intel Xeon).", "Together these used 2.5 vCPU-hours."]}}